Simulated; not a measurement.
{"material": "amorphous Si₅₉Ta₃₆Sr₅ oxynitride with 22% N", "family": "silicate, aluminate and oxynitride glasses", "design": {"Al": 0, "Mg": 0, "Sr": 5, "La": 0, "Y": 0, "Sc": 0, "Ta": 36, "Ti": 0, "nitrogen": 22}, "nominal_atomic_percent": {"Si": 20.21, "Ta": 12.33, "Sr": 1.71, "O": 51.28, "N": 14.46}, "method": "One small cell of this glass, which a learned potential quenched from the melt. r²SCAN in the DFT code relaxed the atoms without spin, in a cell whose volume the potential had set, and HSE06 was run on the result. A gap lies between a cell's highest filled and lowest empty levels at Γ, so tail and defect states count. The formation energy is from the elements' crystals and O₂ and N₂ molecules, with no correction. The quench is many orders of magnitude faster than any real melt's, and the glass has no hydrogen or pores, so a deposited film may be denser or lighter. This composition may crystallise, unmix or lose nitrogen when it is really melted.", "check_against_measurements": "None of these values has been checked against measurements.", "atoms_in_the_cell": {"N": 12, "O": 41, "Si": 16, "Sr": 2, "Ta": 10}, "shows_crystalline_order": false, "formation_energy_ev_per_atom": -2.449, "r2scan_gap_ev": 2.723, "hse06_gap_ev": 3.62, "relaxation": {"converged": true, "steps": 11, "energy_change_ev": -0.455, "largest_force_left_ev_per_angstrom": 0.047}, "structure_from_the_learned_potential": {"cubic_cell_side_angstrom": 10.616, "positions_angstrom": {"N": [[3.334, 10.11, 5.783], [7.789, 8.156, 5.887], [2.041, 4.03, 9.807], [10.448, 2.231, 0.356], [9.872, 4.498, 9.689], [1.498, 3.065, 5.035], [7.498, 10.284, 7.831], [10.007, 8.326, 2.022], [5.512, 0.955, 9.902], [9.245, 7.455, 10.121], [7.654, 9.885, 0.43], [4.262, 9.184, 8.478]], "O": [[1.622, 7.47, 3.142], [1.426, 0.011, 1.4], [5.06, 4.572, 5.281], [3.699, 7.382, 1.462], [8.563, 6.251, 7.887], [5.624, 9.406, 4.514], [0.684, 5.706, 1.144], [1.208, 3.301, 2.509], [1.512, 6.775, 5.734], [6.434, 7.19, 1.217], [10.495, 5.124, 3.897], [3.431, 9.687, 3.065], [9.675, 2.57, 4.043], [7.132, 1.249, 3.511], [8.223, 2.117, 9.367], [9.627, 0.44, 2.189], [3.716, 7.659, 4.701], [8.076, 3.411, 1.019], [5.189, 5.066, 1.073], [4.722, 6.786, 9.769], [3.44, 6.737, 7.559], [0.668, 3.503, 7.518], [9.749, 8.974, 7.628], [6.184, 6.859, 4.118], [3.122, 0.771, 8.933], [1.48, 8.375, 10.502], [1.545, 8.539, 7.798], [0.906, 6.09, 8.241], [2.846, 5.25, 3.976], [6.816, 4.488, 3.303], [10.224, 10.318, 10.164], [3.26, 2.963, 6.729], [7.681, 8.859, 3.158], [4.108, 2.423, 3.537], [7.423, 5.359, 10.124], [7.386, 5.451, 5.85], [3.822, 9.878, 0.497], [8.6, 6.11, 1.996], [1.351, 1.011, 7.033], [8.999, 10.493, 5.457], [6.011, 7.068, 7.565]], "Si": [[8.783, 5.936, 9.463], [10.615, 0.601, 0.892], [8.483, 9.525, 6.718], [1.877, 6.993, 7.289], [3.995, 9.25, 4.539], [2.45, 6.751, 4.378], [4.295, 10.436, 9.644], [6.852, 8.321, 4.437], [6.344, 5.312, 4.625], [4.936, 6.676, 0.735], [9.066, 3.046, 10.356], [1.64, 2.554, 6.621], [4.659, 7.538, 8.337], [7.438, 6.748, 6.836], [0.775, 4.522, 8.744], [0.366, 3.554, 3.913]], "Sr": [[5.221, 0.682, 2.215], [4.247, 3.117, 9.018]], "Ta": [[8.183, 8.301, 1.302], [10.472, 6.59, 2.539], [3.479, 3.58, 4.739], [7.307, 0.399, 9.513], [2.445, 8.925, 1.488], [2.632, 10.176, 7.434], [10.531, 8.653, 9.359], [8.826, 0.884, 3.831], [0.956, 3.863, 0.71], [7.115, 5.0, 1.461]]}}, "structure_relaxed_by_dft": {"cubic_cell_side_angstrom": 10.616, "positions_angstrom": {"N": [[3.188, 10.022, 5.75], [7.81, 8.165, 5.882], [2.051, 4.017, 9.876], [10.436, 2.248, 0.398], [9.897, 4.488, 9.706], [1.527, 3.064, 5.024], [7.362, 10.279, 7.801], [9.939, 8.359, 2.061], [5.538, 0.973, 9.904], [9.303, 7.433, 10.122], [7.619, 9.761, 0.332], [4.224, 9.215, 8.415]], "O": [[1.553, 7.41, 3.231], [1.421, 0.02, 1.421], [5.07, 4.578, 5.312], [3.658, 7.371, 1.442], [8.588, 6.258, 7.881], [5.569, 9.401, 4.633], [0.631, 5.785, 1.1], [1.276, 3.342, 2.484], [1.577, 6.61, 5.776], [6.396, 7.11, 1.294], [10.501, 5.119, 3.87], [3.471, 9.646, 3.051], [9.716, 2.599, 4.028], [7.182, 1.349, 3.561], [8.261, 2.112, 9.317], [9.589, 0.459, 2.192], [3.707, 7.593, 4.687], [8.051, 3.43, 0.971], [5.163, 5.04, 0.994], [4.8, 6.898, 9.773], [3.474, 6.736, 7.586], [0.728, 3.502, 7.528], [9.694, 9.066, 7.676], [6.172, 6.868, 4.169], [3.132, 0.806, 8.886], [1.499, 8.407, 10.517], [1.496, 8.482, 7.783], [0.961, 6.055, 8.287], [2.898, 5.193, 3.897], [6.786, 4.534, 3.293], [10.218, 10.334, 10.186], [3.293, 2.896, 6.703], [7.53, 8.932, 3.154], [4.151, 2.406, 3.545], [7.441, 5.416, 10.124], [7.408, 5.439, 5.855], [3.865, 9.908, 0.438], [8.577, 6.126, 2.007], [1.336, 1.015, 7.033], [8.957, 10.542, 5.483], [6.034, 7.082, 7.544]], "Si": [[8.796, 5.945, 9.458], [10.607, 0.607, 0.926], [8.432, 9.568, 6.734], [1.909, 6.947, 7.311], [3.956, 9.186, 4.543], [2.445, 6.663, 4.378], [4.315, 10.484, 9.552], [6.807, 8.334, 4.477], [6.341, 5.316, 4.646], [4.91, 6.657, 0.731], [9.071, 3.019, 10.343], [1.656, 2.536, 6.601], [4.692, 7.581, 8.315], [7.461, 6.749, 6.824], [0.815, 4.494, 8.768], [0.412, 3.578, 3.902]], "Sr": [[5.358, 0.591, 2.247], [4.279, 3.071, 8.973]], "Ta": [[8.143, 8.301, 1.368], [10.458, 6.636, 2.549], [3.526, 3.56, 4.737], [7.326, 0.408, 9.478], [2.532, 8.998, 1.398], [2.55, 10.144, 7.41], [10.513, 8.656, 9.37], [8.859, 0.938, 3.863], [0.9, 3.924, 0.737], [7.091, 5.02, 1.458]]}}, "run_times": ["a learned potential's quench at 7 K/ps in LAMMPS, 4 melts to a run, 4 runs (397 to 402 atoms): 2,907 to 3,449 s each on 4 vCPUs (AMD EPYC, Intel Xeon).", "a learned potential's quench of 6 small cells in LAMMPS (82 atoms): 190 s on 4 vCPUs (AMD EPYC).", "r²SCAN relaxation, 6 runs (81 to 82 atoms): 50 to 125 s each on 16 vCPUs (Intel Xeon).", "r²SCAN single point, 6 runs (81 to 82 atoms): 7 to 15 s each on 16 vCPUs (Intel Xeon).", "HSE06 single point, 6 runs (81 to 82 atoms): 20 to 38 s each on 16 vCPUs (Intel Xeon)."]}